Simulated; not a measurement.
{"material": "amorphous Si₇₅Mg₁₆Sc₉ oxynitride with 21% N", "family": "silicate, aluminate and oxynitride glasses", "design": {"Al": 0, "Mg": 16, "Sr": 0, "La": 0, "Y": 0, "Sc": 9, "Ta": 0, "Ti": 0, "nitrogen": 21}, "nominal_atomic_percent": {"Si": 28.58, "Mg": 6.1, "Sc": 3.43, "O": 48.9, "N": 13.0}, "method": "One small cell of this glass, which a learned potential quenched from the melt. r²SCAN in the DFT code relaxed the atoms without spin, in a cell whose volume the potential had set, and HSE06 was run on the result. A gap lies between a cell's highest filled and lowest empty levels at Γ, so tail and defect states count. The formation energy is from the elements' crystals and O₂ and N₂ molecules, with no correction. The quench is many orders of magnitude faster than any real melt's, and the glass has no hydrogen or pores, so a deposited film may be denser or lighter. This composition may crystallise, unmix or lose nitrogen when it is really melted.", "check_against_measurements": "None of these values has been checked against measurements.", "atoms_in_the_cell": {"Mg": 5, "N": 11, "O": 39, "Sc": 3, "Si": 23}, "shows_crystalline_order": false, "formation_energy_ev_per_atom": -2.519, "r2scan_gap_ev": 3.53, "hse06_gap_ev": 4.471, "relaxation": {"converged": true, "steps": 6, "energy_change_ev": -0.127, "largest_force_left_ev_per_angstrom": 0.033}, "structure_from_the_learned_potential": {"cubic_cell_side_angstrom": 10.163, "positions_angstrom": {"Mg": [[0.062, 8.744, 10.042], [5.508, 7.598, 2.475], [4.297, 7.072, 8.579], [3.151, 7.468, 4.199], [6.111, 4.702, 9.685]], "N": [[6.15, 9.503, 9.731], [6.162, 9.811, 6.956], [0.169, 6.345, 5.617], [6.966, 9.654, 4.76], [5.962, 4.868, 4.596], [8.099, 3.991, 9.592], [9.802, 2.801, 1.593], [4.096, 3.585, 6.173], [7.406, 7.035, 5.742], [7.203, 3.677, 2.237], [0.543, 0.161, 1.078]], "O": [[9.44, 5.135, 1.588], [1.865, 4.407, 1.067], [7.727, 8.098, 7.98], [2.632, 5.739, 7.667], [0.807, 7.721, 8.384], [8.988, 8.368, 3.418], [2.858, 9.128, 1.113], [9.088, 9.225, 6.279], [5.059, 7.455, 4.393], [2.224, 0.515, 3.319], [0.817, 7.423, 1.318], [6.804, 9.321, 2.141], [2.912, 1.606, 1.021], [6.018, 6.742, 9.596], [1.635, 1.214, 5.968], [5.778, 1.46, 1.351], [8.56, 4.866, 7.053], [8.192, 0.855, 0.566], [3.463, 7.045, 2.311], [7.053, 6.353, 2.491], [8.393, 7.939, 0.253], [4.9, 3.934, 1.021], [1.255, 3.805, 5.937], [6.153, 2.069, 5.491], [8.518, 5.017, 4.318], [2.726, 5.713, 5.087], [0.983, 4.567, 3.5], [10.02, 2.758, 7.788], [2.158, 8.875, 5.194], [8.763, 0.774, 3.045], [4.855, 6.191, 6.669], [0.386, 5.124, 8.874], [3.946, 8.906, 8.256], [4.724, 1.385, 8.2], [2.442, 2.63, 8.051], [4.833, 2.825, 3.431], [2.657, 6.715, 9.89], [4.522, 3.952, 8.717], [4.161, 0.468, 5.156]], "Sc": [[3.16, 3.3, 0.169], [0.537, 8.265, 6.356], [9.009, 7.096, 1.968]], "Si": [[5.873, 6.453, 5.346], [3.555, 5.201, 6.425], [2.552, 0.289, 4.898], [6.717, 0.248, 0.868], [2.121, 0.355, 1.644], [5.162, 9.93, 8.314], [5.276, 3.32, 4.925], [5.8, 0.449, 5.505], [2.435, 7.548, 1.182], [5.656, 2.933, 2.024], [7.185, 4.979, 3.374], [7.937, 9.58, 3.43], [7.506, 8.762, 6.396], [9.47, 1.128, 1.596], [8.49, 3.799, 1.053], [0.611, 4.16, 1.999], [1.139, 5.111, 4.998], [8.683, 5.863, 5.745], [1.497, 6.288, 8.74], [9.267, 4.161, 8.351], [7.07, 8.013, 9.424], [1.23, 2.527, 6.917], [4.081, 2.772, 7.704]]}}, "structure_relaxed_by_dft": {"cubic_cell_side_angstrom": 10.163, "positions_angstrom": {"Mg": [[0.022, 8.759, 10.012], [5.537, 7.602, 2.479], [4.284, 7.091, 8.574], [3.155, 7.489, 4.188], [6.122, 4.706, 9.696]], "N": [[6.148, 9.495, 9.72], [6.139, 9.75, 6.966], [0.14, 6.353, 5.597], [7.005, 9.66, 4.787], [5.962, 4.859, 4.592], [8.111, 3.984, 9.602], [9.819, 2.783, 1.573], [4.092, 3.597, 6.171], [7.4, 7.025, 5.74], [7.205, 3.679, 2.224], [0.528, 0.134, 1.087]], "O": [[9.438, 5.117, 1.606], [1.861, 4.412, 1.063], [7.731, 8.055, 7.988], [2.64, 5.776, 7.66], [0.804, 7.733, 8.375], [8.979, 8.386, 3.398], [2.862, 9.137, 1.086], [9.105, 9.219, 6.321], [5.058, 7.458, 4.384], [2.241, 0.512, 3.304], [0.827, 7.426, 1.301], [6.789, 9.347, 2.156], [2.869, 1.616, 1.008], [5.995, 6.743, 9.596], [1.656, 1.242, 5.955], [5.774, 1.478, 1.312], [8.565, 4.846, 7.054], [8.188, 0.865, 0.551], [3.473, 7.055, 2.295], [7.08, 6.352, 2.532], [8.362, 7.935, 0.283], [4.892, 3.943, 1.038], [1.262, 3.839, 5.966], [6.14, 2.067, 5.546], [8.525, 4.975, 4.337], [2.705, 5.743, 5.083], [0.996, 4.555, 3.503], [10.039, 2.737, 7.8], [2.148, 8.89, 5.19], [8.741, 0.802, 3.037], [4.836, 6.212, 6.645], [0.394, 5.128, 8.852], [3.917, 8.92, 8.286], [4.715, 1.376, 8.178], [2.456, 2.647, 8.051], [4.866, 2.787, 3.438], [2.672, 6.717, 9.878], [4.544, 3.938, 8.73], [4.17, 0.445, 5.145]], "Sc": [[3.164, 3.298, 0.19], [0.541, 8.266, 6.346], [9.017, 7.106, 1.986]], "Si": [[5.876, 6.449, 5.331], [3.543, 5.219, 6.414], [2.564, 0.295, 4.885], [6.714, 0.243, 0.858], [2.104, 0.343, 1.629], [5.15, 9.921, 8.323], [5.282, 3.31, 4.933], [5.812, 0.431, 5.528], [2.436, 7.558, 1.167], [5.66, 2.927, 2.023], [7.204, 4.958, 3.378], [7.941, 9.609, 3.438], [7.508, 8.76, 6.407], [9.461, 1.115, 1.589], [8.507, 3.783, 1.06], [0.607, 4.144, 1.99], [1.122, 5.121, 4.998], [8.665, 5.848, 5.748], [1.488, 6.306, 8.738], [9.274, 4.145, 8.352], [7.065, 8.005, 9.426], [1.246, 2.535, 6.919], [4.091, 2.778, 7.706]]}}, "run_times": ["a learned potential's quench at 7 K/ps in LAMMPS, 4 melts to a run, 4 runs (399 to 401 atoms): 4,532 to 4,937 s each on 4 vCPUs (AMD EPYC).", "a learned potential's quench of 6 small cells in LAMMPS (81 atoms): 359 s on 4 vCPUs (AMD EPYC).", "r²SCAN relaxation, 6 runs (79 to 84 atoms): 18 to 73 s each on 16 vCPUs (AMD EPYC).", "r²SCAN single point, 6 runs (79 to 84 atoms): 8 to 15 s each on 16 vCPUs (AMD EPYC, Intel Xeon).", "HSE06 single point, 6 runs (79 to 84 atoms): 16 to 28 s each on 16 vCPUs (AMD EPYC, Intel Xeon)."]}